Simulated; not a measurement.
{"property": "nucleation of a metal on a surface: a small cluster, flat against heaped", "metal": "Co", "atoms": 5, "substrate": "α-cristobalite SiO₂(101) with 4.9 F per nm²", "series": ["Co clusters on α-cristobalite SiO₂(101) with 4.9 F per nm², by the number of atoms", "Clusters of 5 atoms on α-cristobalite SiO₂(101) with 4.9 F per nm², by the metal", "Clusters of 5 Co atoms, by the substrate"], "slab": "The slab was cut from the bulk crystal, with two sheets of tetrahedra. Its lowest layers are held at the bulk's places, and their cut bonds are capped with H. Its top was annealed with the learned potential PET-MAD-S 1.6, and r²SCAN+rVV10 then chose among several forms. Its cell has 104 atoms.", "method": "Plane-wave PAW DFT, with a dipole correction, a 2×2 k-mesh and 0.03 eV of Gaussian smearing, from which the energies are extrapolated to none. r²SCAN+rVV10 (cutoff 570 eV) chose the structures. PBEsol (510 eV) and rev-vdW-DF2 (510 eV) relaxed those again wherever they give a value, with no wider search. All are on r²SCAN+rVV10's lattice. In the DFT code each final energy had a search for lower electronic states with collinear spins, which doesn't try every magnetic order. There is no spin–orbit, zero-point or thermal term, and no vibrations were calculated. The free atom is in each method's lowest state, which needn't be the real atom's.", "search": "The learned potentials PET-MAD-S v1.6.0 and PET-OMat-S v1.0.0 (with D3) and a third one relaxed 486 random, grown and altered starts, and any that split or came within 4.3 Å of its periodic image was dropped. r²SCAN+rVV10 at 450 eV on a 1×1 k-mesh shifted off Γ began to relax 18 of their low structures, and went on with 7, of which 4 had the full settings. A potential also chose some of the relaxations' steps, but every structure here ends on DFT's own forces (at most 0.06 eV/Å, or 0.08 in the other relaxed methods).", "definitions": "A cluster is heaped if an atom sits on top of others, or stands over 1.2 Å above one and clearly further from the slab, so an upright one counts. Any other is called flat, and can be tilted, puckered or even three-dimensional. Either may be a saddle. One under which a bond of the slab has parted counts apart, as reacted. Reactions, alloying and defects weren't searched for. But for their difference, the energies are of the lower of flat and heaped, and a positive binding is a gain.", "known_errors": "This method missed our own marks against measurements. In r²SCAN+rVV10, dimers' binding on metals had a median error of 47% (0.09 eV; always guessing the measured median gives 34%), too strong in 6 of 14, with the right sign in 10 of 11 changes over 0.1 eV. Lone atoms' binding, nearly all on metals, had a median error of 26% (0.53 eV; always guessing the measured median gives 15%), too strong in 21 of 26, with the right sign in 48 of 62 changes over 0.1 eV. Whether the flat cluster of six is the lower gave the observed wetting in 50 of 59 pairs, and wrongly said 'wets' in 9 and 'does not wet' in 0, while guessing that metals alone are wetted gets 50. No nitride, silica or passivated face was among these. A search of twice the effort from another seed, on 25 random pairs of this sort, ended over 0.1 eV lower for 8 of 129 structures and as much higher for 1 (by at most 1.2 eV, or 11% of that one's binding against free atoms). It found 6 forms that the first hadn't, and missed 3. With a denser mesh (and a metal one layer thicker) or a wider sheet, the binding per atom of 12 clusters of four against free atoms moved by at most 0.09 eV (2%). Heaped less flat moved by at most 0.11 eV (10% of its mean size), but for one case whose new search missed the lowest heap, by 2.0 eV.", "doubts": ["Some of these results are doubtful; see the notes after them."], "note": "Its flat form's atoms differ in height by 1.0 Å, so that form isn't a level layer.", "energies_eV": {"heaped less flat, for the whole cluster (positive if flat is lower)": {"r²SCAN+rVV10": -1.38}, "binding per atom, against lone adatoms": {"r²SCAN+rVV10": 2.1, "PBEsol": 2.91, "rev-vdW-DF2": 2.45}, "binding of the last atom, against a lone adatom": {"r²SCAN+rVV10": 3.06, "PBEsol": 3.75, "rev-vdW-DF2": 3.4}, "energy per atom over the bulk metal": {"r²SCAN+rVV10": 2.51, "PBEsol": 2.75, "rev-vdW-DF2": 2.58}, "binding per atom, against free atoms": {"r²SCAN+rVV10": 2.38, "PBEsol": 3.07, "rev-vdW-DF2": 2.59}, "binding against two clusters, of 3 and 2 atoms": {"r²SCAN+rVV10": 3.55, "PBEsol": 3.88, "rev-vdW-DF2": 3.53}}, "agreement_on_the_sign": {"binding per atom, against lone adatoms": "all 3 methods agree"}, "changes_of_form": ["In PBEsol the flat cluster became heaped.", "In rev-vdW-DF2 the flat cluster became heaped."], "reacted_over_the_lowest_intact_in_r²SCAN+rVV10_eV": -0.28, "structures_in_r²SCAN+rVV10": {"surface_cell_ang": [[12.86, 0.0], [-2.05, 12.69]], "flat": {"shape": "planar", "raised_atoms": 0, "distances_between_neighbours_ang": [2.22, 2.27, 2.27, 2.29, 2.3, 2.3, 2.36], "each_atom's_nearest_in_the_slab_ang": ["F 2.43", "F 3.98", "O 3.69", "F 2.37", "F 2.33"], "heights_over_the_clean_slab's_highest_atom_but_H_ang": [1.42, 2.15, 2.1, 1.18, 1.97], "largest_move_of_a_slab_atom_but_H_ang": 0.12, "bader_charge_e": 0.15, "atoms'_Hirshfeld_moments_muB": [2.2, 2.3, 2.1, 2.1, 2.2], "moment_of_the_cell_muB": 11.0, "highest_filled_and_lowest_empty_level_on_the_mesh_from_the_vacuum_eV": [-4.12, -3.18], "binding_within_the_cluster_lifted_off_and_frozen_eV": 9.78, "binding_of_that_frozen_cluster_to_the_slab_eV": 0.73, "distance_to_its_periodic_image_ang": 9.1, "atoms_from_its_middle_ang": ["Co 0.21 1.58 -0.35", "Co -1.62 0.40 0.38", "Co 0.46 -0.56 0.34", "Co 2.23 0.51 -0.58", "Co -1.28 -1.93 0.21"], "nearest_slab_atoms_ang": ["F -1.86 -2.91 -1.83", "F 3.80 -0.19 -2.22", "F 0.01 3.04 -2.28"]}, "heaped": {"shape": "three-dimensional", "raised_atoms": 2, "distances_between_neighbours_ang": [2.28, 2.29, 2.3, 2.3, 2.32, 2.32, 2.33, 2.36, 2.53], "each_atom's_nearest_in_the_slab_ang": ["O 1.96", "Si 4.12", "O 2.21", "F 2.03", "Si 3.68"], "heights_over_the_clean_slab's_highest_atom_but_H_ang": [0.48, 2.46, 0.27, 0.98, 2.35], "largest_move_of_a_slab_atom_but_H_ang": 1.65, "bader_charge_e": 0.87, "atoms'_Hirshfeld_moments_muB": [1.9, 2.4, 2.2, 1.9, 2.4], "moment_of_the_cell_muB": 11.0, "highest_filled_and_lowest_empty_level_on_the_mesh_from_the_vacuum_eV": [-4.59, -3.61], "binding_within_the_cluster_lifted_off_and_frozen_eV": 10.55, "binding_of_that_frozen_cluster_to_the_slab_eV": 1.35, "distance_to_its_periodic_image_ang": 10.4, "atoms_from_its_middle_ang": ["Co 0.48 1.01 -0.83", "Co 0.59 -0.56 1.15", "Co 0.92 -1.23 -1.04", "Co -1.21 -0.50 -0.33", "Co -0.79 1.28 1.04"], "nearest_slab_atoms_ang": ["O 0.49 1.68 -2.67", "F -2.20 -0.75 -2.09", "O 1.61 -1.77 -3.07", "Si -0.93 0.46 -2.54", "F 2.77 -3.16 -1.33", "Si 2.99 -2.59 -2.78", "F -0.80 -3.73 -1.75", "Si 0.42 -1.69 -4.23", "O -0.48 -0.43 -3.88", "Si 1.49 2.34 -3.73"]}, "reacted": {"shape": "three-dimensional", "distances_between_neighbours_ang": [2.23, 2.3, 2.3, 2.31, 2.31, 2.33, 2.34, 2.36, 2.54], "each_atom's_nearest_in_the_slab_ang": ["F 1.75", "F 2.17", "O 2.11", "Si 3.05, O 3.08, O 3.35, F 3.51", "F 3.90"], "heights_over_the_clean_slab's_highest_atom_but_H_ang": [0.52, 0.94, -0.26, 0.7, 2.03], "slab_bonds_parted": {"F–Si": 1}, "largest_move_of_a_slab_atom_but_H_ang": 2.59, "bader_charge_e": 1.01, "atoms'_Hirshfeld_moments_muB": [1.9, 2.3, 1.8, 2.5, 2.3], "moment_of_the_cell_muB": 11.0, "highest_filled_and_lowest_empty_level_on_the_mesh_from_the_vacuum_eV": [-4.74, -3.89], "distance_to_its_periodic_image_ang": 10.1, "atoms_from_its_middle_ang": ["Co 1.24 -0.66 -0.27", "Co 0.84 1.63 0.16", "Co -0.64 0.47 -1.05", "Co -0.83 -1.65 -0.09", "Co -0.61 0.20 1.25"], "nearest_slab_atoms_ang": ["F 2.67 -1.58 0.12", "O -1.97 0.82 -2.64", "F 0.98 3.62 -0.70", "Si 0.80 -0.87 -2.54", "Si -2.07 -0.73 -3.27", "O -0.59 -1.30 -3.41", "O 1.73 -2.22 -2.82", "O -3.02 -1.56 -2.26", "F -2.86 2.74 -1.21", "Si -2.83 2.21 -2.69", "O 1.52 0.21 -3.61"]}}, "lone_adatom": {"binding_against_the_free_atom_eV": {"r²SCAN+rVV10": 0.28, "PBEsol": 0.16, "rev-vdW-DF2": 0.15}, "in_r²SCAN+rVV10": {"each_atom's_nearest_in_the_slab_ang": ["O 2.28"], "heights_over_the_clean_slab's_highest_atom_but_H_ang": [0.57], "largest_move_of_a_slab_atom_but_H_ang": 0.1, "bader_charge_e": 0.09, "atoms'_Hirshfeld_moments_muB": [2.9], "moment_of_the_cell_muB": 3.0, "highest_filled_and_lowest_empty_level_on_the_mesh_from_the_vacuum_eV": [-4.56, -3.17]}}, "free_atom's_unpaired_electrons": {"r²SCAN+rVV10": 3.0, "PBEsol": 3.0, "rev-vdW-DF2": 3.0, "HSE06+D3(BJ)": 3.0}, "bulk_metal_cohesive_energy_eV": {"r²SCAN+rVV10": 4.89, "PBEsol": 5.82, "rev-vdW-DF2": 5.17}, "fcc_Co_over_the_hcp_that_is_the_reference_eV": {"r²SCAN+rVV10": -0.04, "PBEsol": 0.02, "rev-vdW-DF2": 0.02}, "clean_slab_in_r²SCAN+rVV10": {"band_edges_from_the_vacuum_on_a_2x2_mesh_through_Gamma_eV": [-9.39, -2.32]}, "other_runs": "Those of the lone adatom, the clean slab and the other references are in this pair's record of two atoms, and each smaller cluster's in its own.", "notes_on_the_results": {"doubts": ["With 3, 4 and 5 Co a reacted structure lies lower in r²SCAN+rVV10, so the intact ones that the energies use are only metastable."]}, "run_times": ["relaxations with a learned potential, and not DFT, 5 runs (109 atoms): 1 to 29 s each on one shared H100.", "search for a cluster's structures on the learned potential PET-MAD-S v1.6.0 (109 atoms): 593 s on 8 vCPUs (Intel Xeon).", "search for a cluster's structures on the learned potential PET-OMat-S v1.0.0 (109 atoms): 587 s on 8 vCPUs (AMD EPYC).", "r²SCAN+rVV10 points of a first look at a cluster, in the DFT code, 9 runs (109 atoms): 193 to 640 s each on 8 vCPUs (AMD EPYC).", "r²SCAN+rVV10 points of a first look at a cluster (first steps chosen on PET-MAD-S v1.6.0, corrected to them), in the DFT code, 4 runs (109 atoms): 187 to 355 s each on 8 vCPUs (AMD EPYC).", "r²SCAN+rVV10 points of a first look at a cluster (first steps chosen on PET-OMat-S v1.0.0, corrected to them), in the DFT code, 5 runs (109 atoms): 260 to 732 s each on 8 vCPUs (AMD EPYC).", "r²SCAN+rVV10 points that relax a cluster, in the DFT code, 6 runs (109 atoms): 516 to 1,831 s each on 8 vCPUs (AMD EPYC).", "r²SCAN+rVV10 points that relax a cluster (first steps chosen on PET-MAD-S v1.6.0, corrected to them), in the DFT code (109 atoms): 869 s on 8 vCPUs (AMD EPYC).", "r²SCAN+rVV10 points that relax a cluster, with the search for lower states, in the DFT code, 4 runs (109 atoms): 991 to 1,806 s each on 16 vCPUs (AMD EPYC, Intel Xeon).", "PBEsol points that relax a cluster, with the search for lower states, in the DFT code, 3 runs (109 atoms): 478 to 1,834 s each on 16 vCPUs (AMD EPYC, Intel Xeon).", "rev-vdW-DF2 points that relax a cluster, with the search for lower states, in the DFT code, 3 runs (109 atoms): 518 to 1,360 s each on 16 vCPUs (AMD EPYC, Intel Xeon).", "r²SCAN+rVV10 single points of a cluster lifted off its slab, with the search for lower states, in the DFT code, 2 runs (5 atoms): 664 to 698 s each on 8 vCPUs (AMD EPYC)."]}